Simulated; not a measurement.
{"series": "Pairs of C on a site of O with a defect on a site of Hf in polar orthorhombic HfO2, at the charge -1", "what_changes": "the partner", "about": "These values are gathered from the members' own records, and the series may have further members that aren't given here. A pair of members is compared in the methods that have both. The methods disagree on it if two put it in opposite orders, each by more than any stated margin, and it's otherwise too close to tell if one is within that margin. Signs are counted likewise. A percentage is null where the mean size is within the margin. Agreement between methods doesn't show that they're right.", "quantities": [{"quantity": "the relaxation volume with the Fermi level tied to the valence band's edge, in Å³", "methods_and_checks": ["Plane-wave PAW DFT, from supercells' stresses, with each method on its own lattice. Against measurements, and as a share of their mean size, HSE06 missed the volumes of 12 dopants in Si, Ge, GaAs and diamond by 20% on average, the pressure shifts of 16 levels in Si, Ge, GaAs and InP by 19%, and the traceless dipoles of 6 defects in Si and diamond by 26%, with every clear sign right. Most of those levels' shifts are largely the band's own. No other host was checked, and so no oxide or nitride."], "members": [{"member": "La on a site of Hf", "HSE06": 16.8, "DD-r²SCAN": 17.0, "r²SCAN": 17.1}, {"member": "Sc on a site of Hf", "HSE06": 6.9, "DD-r²SCAN": 6.9, "r²SCAN": 7.1}, {"member": "Sr on a site of Hf", "HSE06": 16.8, "DD-r²SCAN": 16.6, "r²SCAN": 16.8}, {"member": "Ta on a site of Hf", "HSE06": 3.0, "DD-r²SCAN": 3.3, "r²SCAN": 3.3}, {"member": "Y on a site of Hf", "HSE06": 10.6, "DD-r²SCAN": 10.8, "r²SCAN": 10.9}], "agreement": {"margin": 0.7, "all methods": {"on_each_member's_sign": {"agree": 5, "disagree": 0}, "on_each_pair's_order": {"agree": 9, "disagree": 0, "too_close_to_tell": 1}}, "DD-r²SCAN against HSE06": {"on_each_member's_sign": {"agree": 5, "disagree": 0}, "on_each_pair's_order": {"agree": 9, "disagree": 0, "too_close_to_tell": 1}, "mean_difference": 0.1, "mean_absolute_difference_as_percent_of_the_mean_size": 1.7, "mean_absolute_difference_in_changes_between_members_as_percent_of_their_mean_size": 3.2}, "r²SCAN against HSE06": {"on_each_member's_sign": {"agree": 5, "disagree": 0}, "on_each_pair's_order": {"agree": 9, "disagree": 0, "too_close_to_tell": 1}, "mean_difference": 0.22, "mean_absolute_difference_as_percent_of_the_mean_size": 2.0, "mean_absolute_difference_in_changes_between_members_as_percent_of_their_mean_size": 1.9}}}]}